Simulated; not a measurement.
{"material": "I4/mcm Pt₃Ge(101) on P-3m1 BaMg₂Sb₂(0001)", "family": "metals on semiconductors and insulators", "design": {"substrate": "BaMg2Sb2", "film": "Pt3Ge", "fit": 1}, "method": "One abrupt interface between two stoichiometric slabs in vacuum, at 0 K, with the film strained to the substrate. Indices are on the axes of each space group's standard setting. Each crystal was relaxed beforehand in r²SCAN+rVV10 in VASP. The learned potential PET-MAD ranked its faces and endings, and with D3 chose the arrangement, and but for magnetic metals and some other magnets set the film's thinning and inner displacements and each slab's far face, which DFT holds as they are. r²SCAN+rVV10 in our DFT code (PAW, 480 eV, dipole correction) relaxed up to 6 Å on each side of the interface, and the same atoms of each slab alone, for up to three pairs of endings. The values are those of the pair with the highest work of separation less the cost of its two cuts, which is the potential's less what the bare slabs gain in DFT. Band edges are those of the unstrained bulk crystals in HSE06, plus any spin–orbit shift from r²SCAN in VASP, lined up by the atoms' potentials in each slab's middle, and followed to the interface along any field there.", "check_against_measurements": {"summary": "The barriers were compared with published measurements on 249 pairs, whatever face was measured and with a pair's two barriers related by its measured gap, and were 0.45 eV off for electrons and 0.53 for holes (root mean square), with the largest misses on wide gaps. Their differences between two substrates under one metal beat predicting none, though for electrons only narrowly without the gaps of over 5 eV, but those between two metals on one substrate didn't: they were 0.44 eV off against 0.38, though 70% of those measured at 0.2 eV or more had the right sign. The works were compared with those of 62 pairs, mostly from liquid drops on ceramics or glass and then raised by 28% (the median by which the solid metals' calculated surface energies exceed their liquids' measured surface tensions), and were 0.76 J/m² too high on average, most of all on nitrides, SiC and diamond, and their differences were worse than predicting none (1.04 against 0.54 J/m²). The dipole is unchecked. Where two metals' barriers were calculated to differ by 0.65 eV or more, the measured difference was typically a third of that, so a ranking of metals is the calculation's, and may not hold in real contacts. The 25 electron barriers that were calculated at 0.6 eV or less, with 1.5 eV or more for holes, were 0.5 eV too low on average. About a fifth of the library was added after this comparison: most of its magnets, ordered alloys and semimetals, every crystal of over 24 atoms, and those with Pr, Nd or a noble gas. Eleven electron barriers with those metals, seven of them Cr's, were then 0.77 eV off, or 0.43 without Cr on BN, which was 2.2 eV too low. Three more were stopped unfinished.", "properties": {"electron barrier": {"bar": "missed, with an error in a change of substrate of 0.63 eV, against a bar of 0.40 and 1.31 for predicting no change", "least_change_taken_as_resolved": "0.65 eV"}, "hole barrier": {"bar": "missed, with an error in a change of substrate of 0.80 eV, against a bar of 0.40 and 1.71 for predicting no change", "least_change_taken_as_resolved": "0.8 eV"}}, "failed": {"a barrier's change between two metals on one substrate": "an error of 0.44 eV, against a bar of 0.40 and 0.38 for predicting no change", "work of separation": "an error in a change of 1.04 J/m², against a bar of 0.45 and 0.54 for predicting no change"}}, "known_limit": "Against measurements of liquid metals on crystals with a gap, this method's works of separation did worse than predicting no change. They are those of ideal, clean faces, and can be many times the measured ones, above all on diamond, SiC and nitrides.", "warnings": ["Nothing tests how far the two crystals would react in time, or whether this interface could be grown. Other faces, endings or oxygen contents can give very different values."], "caution": "Some of these results are doubtful; see the notes after them.", "substrate": {"formula": "BaMg2Sb2", "space_group": "P-3m1", "lattice_lengths_A": [4.776, 4.776, 8.149], "face": "(0001)", "cells_in_the_ending": 1, "outer_planes_before_relaxing": "Mg, Sb at 0.9 Å", "on_the_relaxed_bare_face": "each element's outermost atom lies at a depth of 0.0 Å for Mg, 0.5 Å for Sb and 2.8 Å for Ba", "hse06_gap_eV": 1.17, "r2scan_rvv10_gap_without_spin_orbit_coupling_eV": 1.16, "spin_orbit_coupling_included": true, "bare_ionisation_energy_eV": 4.18, "bare_electron_affinity_eV": 3.01}, "film": {"formula": "Pt3Ge", "space_group": "I4/mcm", "lattice_lengths_A": [5.519, 5.519, 7.98], "face": "(101)", "cells_in_the_ending": 1, "outer_planes_before_relaxing": "Pt₂Ge, Pt at 0.5 Å, Pt₂Ge at 2.4 Å, Pt at 2.8 Å", "on_the_relaxed_bare_face": "each element's outermost atom lies at a depth of 0.0 Å for Ge and 0.1 Å for Pt", "note": "The lattice lengths are the unstrained crystal's, and the bare levels the strained film's.", "bare_work_function_eV": 5.39}, "fit": "3 cells of Pt₃Ge(101) on 4 of BaMg₂Sb₂(0001), with [13-1] along [11-20], in 79.0 Å² and 132 atoms; the film is strained by −0.1% and −1.6% in the plane and +1.8% along its normal", "values": {"electron_barrier_eV": 0.55, "hole_barrier_eV": 0.62, "work_of_separation_J_per_m2": 1.81, "shortest_distance_across_A": 2.58, "interface_dipole_eV": 1.83}, "standard_errors": {}, "definitions": {"electron_barrier_eV": "The substrate's conduction edge less the Fermi level.", "hole_barrier_eV": "The Fermi level less the substrate's valence edge.", "work_of_separation_J_per_m2": "The energy to part the interface into two relaxed slabs, with the film still strained.", "shortest_distance_across_A": "The shortest distance between an atom of the substrate and one of the film.", "interface_dipole_eV": "How far joining raises the film's levels against the substrate's, from where a common vacuum level puts them."}, "search": ["the learned potential PET-MAD, with D3's dispersion, relaxed 32 placings, and has a work of separation of 1.91 J/m² for this one", "BaMg₂Sb₂ ends, before relaxing and in one cell of its face, in Mg, Sb at 0.9 Å", "Pt₃Ge ends, before relaxing and in one cell of its face, in Pt₂Ge, Pt at 0.5 Å, Pt₂Ge at 2.4 Å, Pt at 2.8 Å"], "other_endings": [], "bonding": "shortest distance across 2.58 Å (Pt–Mg, the film's atom first); contacts within 1.17 times their covalent radii and 0.7 Å of both atoms' shortest: Pt–Mg 15.2 per nm² at 2.58–3.23 Å, Pt–Sb 7.6 per nm² at 2.66–2.88 Å, Ge–Mg 1.3 per nm² at 2.94 Å", "structure": {"cell_A": [[9.552, 0.0, 0.0], [-4.776, 8.272, 0.0], [0.0, 0.0, 50.4]], "symbols": "Mg Sb Ba Sb Mg Mg Sb Ba Sb Mg Mg Sb Ba Sb Mg Mg Sb Ba Sb Mg Mg Sb Ba Sb Mg Mg Sb Ba Sb Mg Mg Sb Ba Sb Mg Mg Sb Ba Sb Mg Mg Sb Ba Sb Mg Mg Sb Ba Sb Mg Mg Sb Ba Sb Mg Mg Sb Ba Sb Mg Pt Pt Ge Pt Pt Pt Ge Pt Pt Pt Ge Pt Pt Pt Ge Pt Pt Pt Ge Pt Pt Pt Ge Pt Pt Pt Ge Pt Pt Pt Ge Pt Pt Pt Ge Pt Pt Pt Ge Pt Pt Pt Ge Pt Pt Pt Ge Pt Pt Pt Ge Pt Pt Pt Ge Pt Pt Pt Ge Pt Pt Pt Ge Pt Pt Pt Ge Pt Pt Pt Ge Pt", "substrate_atoms": 60, "positions_from_the_learned_potential_A": [[2.38, 1.38, 7.22], [-0.0, 2.76, 7.75], [0.0, 0.0, 10.06], [2.39, 1.38, 12.24], [0.0, 2.76, 13.12], [2.39, 1.38, 15.13], [0.0, 2.76, 16.01], [0.0, 0.0, 18.2], [2.39, 1.38, 20.39], [0.0, 2.76, 21.26], [2.39, 1.38, 23.28], [0.0, 2.76, 24.16], [0.01, 0.02, 26.34], [2.36, 1.46, 28.58], [-0.09, 2.59, 29.38], [-0.0, 5.52, 7.22], [-2.39, 6.89, 7.75], [-2.39, 4.14, 10.06], [0.0, 5.51, 12.24], [-2.39, 6.89, 13.12], [0.0, 5.51, 15.13], [-2.39, 6.89, 16.01], [-2.39, 4.14, 18.2], [0.0, 5.51, 20.39], [-2.39, 6.89, 21.26], [0.0, 5.51, 23.28], [-2.39, 6.89, 24.16], [7.12, 4.12, 26.33], [0.01, 5.41, 28.32], [-2.17, 6.98, 29.11], [7.16, 1.38, 7.22], [4.77, 2.76, 7.75], [4.78, 0.0, 10.06], [7.16, 1.38, 12.24], [4.78, 2.76, 13.12], [7.16, 1.38, 15.13], [4.78, 2.76, 16.01], [4.78, -0.0, 18.2], [7.16, 1.38, 20.39], [4.78, 2.76, 21.26], [7.16, 1.38, 23.28], [4.78, 2.76, 24.16], [-0.01, 8.25, 26.3], [7.13, 1.3, 28.35], [4.95, 2.89, 29.27], [4.77, 5.52, 7.22], [2.39, 6.89, 7.75], [2.39, 4.14, 10.06], [4.78, 5.51, 12.24], [2.39, 6.89, 13.12], [4.78, 5.51, 15.13], [2.39, 6.89, 16.01], [2.39, 4.14, 18.2], [4.78, 5.51, 20.39], [2.39, 6.89, 21.26], [4.78, 5.51, 23.28], [2.39, 6.89, 24.16], [2.45, 4.16, 26.4], [4.74, 5.6, 28.67], [1.54, 7.15, 29.97], [9.13, 0.39, 43.01], [4.99, 5.83, 42.86], [2.28, 4.36, 43.18], [2.36, 6.79, 42.76], [1.09, 4.85, 40.91], [7.98, 0.22, 40.53], [1.03, 7.29, 40.7], [3.68, 5.7, 40.42], [1.16, 3.26, 38.54], [1.67, 6.0, 38.41], [3.86, 7.28, 38.44], [3.82, 4.21, 38.07], [2.6, 7.65, 36.3], [4.74, 5.88, 36.03], [2.6, 4.57, 35.81], [0.54, 0.28, 35.92], [2.97, 6.05, 33.68], [8.17, 0.52, 33.83], [0.75, 7.06, 33.54], [-4.01, 7.08, 33.48], [3.33, 5.53, 30.98], [0.69, 4.7, 30.83], [4.01, 7.86, 31.53], [2.81, 2.83, 30.93], [4.36, 3.15, 43.01], [4.99, 0.31, 42.86], [-2.5, 7.12, 43.18], [2.36, 1.27, 42.76], [-3.69, 7.61, 40.91], [3.2, 2.97, 40.53], [1.03, 1.78, 40.7], [3.68, 0.18, 40.42], [5.94, 6.02, 38.54], [1.67, 0.48, 38.41], [3.86, 1.76, 38.44], [-0.96, 6.97, 38.07], [2.6, 2.13, 36.3], [4.76, 0.36, 36.03], [-2.13, 7.37, 35.89], [5.28, 3.07, 35.87], [2.93, 0.49, 33.64], [3.31, 3.23, 33.69], [1.0, 1.89, 34.05], [5.57, 1.26, 33.61], [-0.87, 7.0, 31.47], [1.54, 0.38, 31.09], [4.45, 1.06, 31.43], [6.02, 5.95, 31.02], [-0.42, 5.91, 43.01], [0.21, 3.07, 42.86], [7.06, 1.6, 43.18], [7.13, 4.03, 42.76], [5.86, 2.09, 40.91], [-1.58, 5.73, 40.53], [5.81, 4.54, 40.7], [-1.1, 2.94, 40.42], [5.94, 0.5, 38.54], [6.44, 3.24, 38.41], [-0.92, 4.52, 38.44], [8.59, 1.45, 38.07], [-2.18, 4.89, 36.3], [-0.03, 3.13, 36.0], [7.36, 1.8, 35.96], [0.56, 5.87, 35.87], [7.56, 3.33, 33.91], [-1.51, 5.99, 33.88], [5.38, 4.69, 33.94], [0.76, 4.36, 33.53], [-0.28, 2.29, 32.0], [5.54, 3.42, 31.85], [-1.66, 4.43, 31.6], [6.96, 1.23, 30.99]], "relaxed_positions_A": [[2.38, 1.38, 7.22], [-0.0, 2.76, 7.75], [0.0, 0.0, 10.06], [2.39, 1.38, 12.24], [0.0, 2.76, 13.12], [2.39, 1.38, 15.13], [0.0, 2.76, 16.01], [0.0, 0.0, 18.2], [2.39, 1.38, 20.39], [0.0, 2.76, 21.26], [2.39, 1.38, 23.28], [0.0, 2.76, 24.16], [0.01, 0.04, 26.33], [2.39, 1.45, 28.6], [-0.04, 2.6, 29.37], [-0.0, 5.52, 7.22], [-2.39, 6.89, 7.75], [-2.39, 4.14, 10.06], [0.0, 5.51, 12.24], [-2.39, 6.89, 13.12], [0.0, 5.51, 15.13], [-2.39, 6.89, 16.01], [-2.39, 4.14, 18.2], [0.0, 5.51, 20.39], [-2.39, 6.89, 21.26], [0.0, 5.51, 23.28], [-2.39, 6.89, 24.16], [7.13, 4.12, 26.31], [-0.0, 5.4, 28.3], [-2.15, 6.97, 29.15], [7.16, 1.38, 7.22], [4.77, 2.76, 7.75], [4.78, 0.0, 10.06], [7.16, 1.38, 12.24], [4.78, 2.76, 13.12], [7.16, 1.38, 15.13], [4.78, 2.76, 16.01], [4.78, 0.0, 18.2], [7.16, 1.38, 20.39], [4.78, 2.76, 21.26], [7.16, 1.38, 23.28], [4.78, 2.76, 24.16], [0.01, 8.26, 26.29], [7.13, 1.33, 28.42], [4.96, 2.96, 29.29], [4.77, 5.52, 7.22], [2.39, 6.89, 7.75], [2.39, 4.14, 10.06], [4.78, 5.51, 12.24], [2.39, 6.89, 13.12], [4.78, 5.51, 15.13], [2.39, 6.89, 16.01], [2.39, 4.14, 18.2], [4.78, 5.51, 20.39], [2.39, 6.89, 21.26], [4.78, 5.51, 23.28], [2.39, 6.89, 24.16], [2.46, 4.17, 26.4], [4.73, 5.68, 28.7], [1.5, 7.14, 29.97], [9.09, 0.38, 43.02], [4.94, 5.81, 42.87], [2.23, 4.35, 43.19], [2.31, 6.77, 42.77], [1.04, 4.83, 40.92], [7.93, 0.2, 40.54], [0.98, 7.28, 40.71], [3.63, 5.68, 40.43], [1.11, 3.25, 38.55], [1.62, 5.98, 38.42], [3.81, 7.26, 38.45], [3.77, 4.2, 38.08], [2.55, 7.63, 36.31], [4.68, 5.88, 36.04], [2.56, 4.56, 35.85], [0.45, 0.29, 35.91], [2.95, 6.03, 33.67], [8.12, 0.49, 33.78], [0.77, 7.11, 33.67], [-4.0, 7.07, 33.53], [3.31, 5.54, 30.99], [0.71, 4.7, 30.84], [4.06, 7.83, 31.54], [2.85, 2.85, 30.95], [4.31, 3.14, 43.02], [4.94, 0.3, 42.87], [-2.54, 7.1, 43.19], [2.31, 1.26, 42.77], [-3.74, 7.59, 40.92], [3.15, 2.96, 40.54], [0.98, 1.76, 40.71], [3.63, 0.17, 40.43], [5.89, 6.0, 38.55], [1.62, 0.47, 38.42], [3.81, 1.75, 38.45], [-1.01, 6.95, 38.08], [2.55, 2.12, 36.31], [4.71, 0.32, 36.03], [-2.23, 7.35, 35.96], [5.23, 3.04, 35.9], [2.95, 0.46, 33.73], [3.32, 3.22, 33.7], [1.01, 1.89, 34.06], [5.54, 1.33, 33.64], [-0.86, 7.01, 31.5], [1.6, 0.39, 31.15], [4.43, 1.07, 31.48], [6.02, 5.96, 31.08], [-0.47, 5.89, 43.02], [0.16, 3.06, 42.87], [7.01, 1.59, 43.19], [7.08, 4.01, 42.77], [5.81, 2.08, 40.92], [-1.63, 5.72, 40.54], [5.76, 4.52, 40.71], [-1.15, 2.92, 40.43], [5.89, 0.49, 38.55], [6.4, 3.22, 38.42], [-0.96, 4.5, 38.45], [8.54, 1.44, 38.08], [-2.22, 4.87, 36.31], [-0.07, 3.12, 36.02], [7.31, 1.79, 35.99], [0.5, 5.82, 35.9], [7.58, 3.32, 33.93], [-1.51, 5.98, 33.9], [5.39, 4.67, 33.97], [0.76, 4.35, 33.55], [-0.25, 2.26, 31.99], [5.62, 3.43, 31.85], [-1.62, 4.44, 31.63], [6.95, 1.16, 31.07]], "largest_force_eV_per_A": 0.038}, "notes_on_the_results": {"warnings": ["The joined cell has rearranged, moving an atom of Pt in Pt₃Ge by 1.5 Å, and another search could end elsewhere.", "In the joined cell, through much of the slab of Pt₃Ge, some distances between neighbours have changed by about 0.3 Å beyond any strain, so it may no longer have the structure that is named."]}, "run_times": ["structure search with the learned potential PET-MAD and D3 (132 atoms): 382 s on 16 vCPUs (AMD EPYC).", "r²SCAN+rVV10 potentials and edges of a bulk crystal in our DFT code (5 atoms): 6 s on 16 vCPUs (AMD EPYC).", "HSE06 band edges of a bulk crystal in our DFT code (5 atoms): 8 s on 16 vCPUs (AMD EPYC).", "r²SCAN+rVV10 relaxation of a slab in our DFT code, 3 runs (60 to 132 atoms): 46 to 332 s each on 16 vCPUs (AMD EPYC, Intel Xeon).", "r²SCAN+rVV10 single point of a slab in our DFT code, 3 runs (60 to 132 atoms): 82 to 481 s each on 16 vCPUs (AMD EPYC, Intel Xeon)."]}